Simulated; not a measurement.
{"series": "The slip by 1/3[1 -1 0 0] on (0 0 0 1), in the glide set in 6H-SiC, by normal strain", "what_changes": "the normal strain", "about": "These values are gathered from the members' own records, and the series may have further members that aren't given here. A pair of members is compared in the methods that have both. The methods disagree on it if two put it in opposite orders, each by more than any stated margin, and it's otherwise too close to tell if one is within that margin. Signs are counted likewise. A percentage is null where the mean size is within the margin. Agreement between methods doesn't show that they're right.", "quantities": [{"quantity": "the highest energy on the straight path, in mJ/m²", "methods_and_checks": [{"for": ["−3% of normal strain", "+3% of normal strain"], "about": "r²SCAN relaxed a member in the DFT code, with plane waves and PAW, and any other functional is a single point on that structure, scaled to its own volume but for HSE06 and TASK. The strain lies along the normal, with the plane's lattice held. Every functional's energy is at r²SCAN's constant normal stress, and counts the work done against that, which is most of the strain's effect, so their agreement on it says little. The energy of slip hasn't been checked against measurements. The effect of strain or of carriers hasn't been checked against measurements."}, {"for": ["none"], "about": "r²SCAN relaxed a member in the DFT code, with plane waves and PAW, and any other functional is a single point on that structure, scaled to its own volume but for HSE06 and TASK. The energy of slip hasn't been checked against measurements."}], "members": [{"member": "−3% of normal strain", "r2SCAN": 3322.0, "HSE06": 3393.0, "PBEsol": 3216.0, "LDA": 3312.0}, {"member": "none", "r2SCAN": 3104.0, "HSE06": 3178.0, "PBEsol": 2969.0, "LDA": 3066.0}, {"member": "+3% of normal strain", "r2SCAN": 2923.0, "HSE06": 3002.0, "PBEsol": 2760.0, "LDA": 2857.0}], "agreement": {"margin": 5.0, "all methods": {"on_each_member's_sign": {"agree": 3, "disagree": 0}, "on_each_pair's_order": {"agree": 3, "disagree": 0}}, "HSE06 against r2SCAN": {"on_each_member's_sign": {"agree": 3, "disagree": 0}, "on_each_pair's_order": {"agree": 3, "disagree": 0}, "mean_difference": 74.7, "mean_absolute_difference_as_percent_of_the_mean_size": 2.4, "mean_absolute_difference_in_changes_between_members_as_percent_of_their_mean_size": 2.0}, "PBEsol against r2SCAN": {"on_each_member's_sign": {"agree": 3, "disagree": 0}, "on_each_pair's_order": {"agree": 3, "disagree": 0}, "mean_difference": -135.0, "mean_absolute_difference_as_percent_of_the_mean_size": 4.3, "mean_absolute_difference_in_changes_between_members_as_percent_of_their_mean_size": 14.3}, "LDA against r2SCAN": {"on_each_member's_sign": {"agree": 3, "disagree": 0}, "on_each_pair's_order": {"agree": 3, "disagree": 0}, "mean_difference": -38.0, "mean_absolute_difference_as_percent_of_the_mean_size": 1.2, "mean_absolute_difference_in_changes_between_members_as_percent_of_their_mean_size": 14.0}}}]}